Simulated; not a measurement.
{"formula": "Sc2GaSi", "space_group": "Amm2", "property": "orbital make-up of the electronic states", "method": {"name": "r²SCAN, with Löwdin's projections of the states", "program": "our DFT code", "known_error": "In our tests on 61 crystals, our DFT code and VASP agreed within 0.05 eV on a centre and 1 point on a share nine times in ten, but another choice of orbitals often changes a share by 10 to 60% of itself, and typically moves a centre by 0.1 eV, or by 0.3 for an early metal's d and 0.7 for a metal's p."}, "notes": ["Our DFT code projects the states on free atoms' orbitals, made orthogonal by Löwdin's method, and our own script averages over energy, so counts and shares are approximate.", "A shell's centre is the mean energy of the middle 80% of its filled states, over all its element's atoms, and its marks are the means around their 10% and 90% points. Its count includes its share of the bonds, so a formally empty shell has one too.", "Energies are from the Fermi level, and states are counted down to −17 eV. A shell may have gaps between its marks, so its centre is a mean and needn't be a level. Weight in a distant band can pull a mark far out, and the centre too.", "Densities of states are of both spins, and are converged to about 5%, except beside narrow peaks and in dips. Those at the Fermi level are averaged over about 0.1 eV, so beside a steep edge they take in its tail.", "The rest of the states lies in shells that aren't named, such as most elements' outer s, or in no orbital, as between the atoms. Most metals' empty p shells aren't projected on, so their neighbours' counts and shares take in part of that weight.", "The d shell of Sc is wide enough to take in part of the neighbours' states, so its weight in the filled states and at the Fermi level can be too high."], "values": {"filled_shells": {"Sc 3d": {"electrons_per_atom": 1.8, "centre_eV": -1.59, "lower_mark_eV": -5.4, "upper_mark_eV": -0.2}, "Ga 4s": {"electrons_per_atom": 1.2, "centre_eV": -6.66, "lower_mark_eV": -9.7, "upper_mark_eV": -2.8}, "Ga 4p": {"electrons_per_atom": 2.6, "centre_eV": -2.62, "lower_mark_eV": -7.3, "upper_mark_eV": -0.7}, "Si 3p": {"electrons_per_atom": 3.2, "centre_eV": -2.77, "lower_mark_eV": -6.1, "upper_mark_eV": -1.2}}, "states_at_the_fermi_level_per_eV_per_atom": 0.61, "mean_states_per_eV_per_atom_in_ranges_from_the_fermi_level": {"−1.5 to 0 eV": 0.57, "−0.3 to 0 eV": 0.67, "0 to 0.3 eV": 0.55, "0 to 1.5 eV": 0.53}, "shares_at_the_fermi_level_percent": {"Sc 3d": 76, "Ga 4p": 11, "Si 3p": 6, "the rest": 6}, "states_at_the_fermi_level_per_eV_per_atom_of_its_element": {"Sc 3d": 0.93, "Ga 4s": 0.01, "Ga 4p": 0.27, "Si 3p": 0.16}}, "structure": {"cell": {"a": 3.765, "b": 4.029, "c": 10.028}, "sites": [["Sc", "2a", 0, 0, 0], ["Sc", "2b", 0.5, 0, 0.2772], ["Ga", "2a", 0, 0, 0.7191], ["Si", "2b", 0.5, 0, 0.5579]], "relaxed_in": "r²SCAN", "starting_structure": "a guess, made by putting other elements into a known structure and scaling its cell"}, "ground_state": {"method": "r²SCAN", "program": "our DFT code", "energy_above_hull_meV_per_atom": 0, "magnetic_order": "none"}, "notes_on_the_results": {"notes": ["Within 1.5 eV of the Fermi level the density of states, per eV and atom and averaged over about 0.1 eV, is highest (0.95) at the lower end of that range. Within 1.5 eV of the Fermi level it is lowest (0.30) at −0.85 eV."]}, "run_times": {"this_property": ["Our DFT code, r²SCAN single point with density of states (4 atoms, 10×10×10 k-mesh, 5,508-point k-mesh for the density of states): 29 s on 16 vCPUs (Intel Xeon)."]}}